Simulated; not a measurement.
{"step": "AlBrI* → AlBr* + I*", "face": "D0₂₃-ZrAl₃(110)", "method": "r²SCAN+rVV10 single points in two plane-wave PAW programs, our DFT code and VASP 6.6.1 (at 600 eV, mostly on its GW or hard potentials, with real-space projectors and from a rough start in RPBE), on a saddle and the minima on its two sides, as rev-vdW-DF2 made them from a learned potential's path. They share the slab of 84 atoms, the k-mesh and the smearing. Both values are without spin, so that they can be compared. rev-vdW-DF2 found no moment at the saddle, though r²SCAN may have a lower, magnetic state. The minima needn't be the lowest states of the reactants and products, and a star marks what is adsorbed. This tests the programs, and says nothing of the functional's own error.", "bonded": {"before": "Al to 4 Al and 1 Zr; Br to 1 Al; I to 1 Al", "top": "Al to 4 Al and 1 Zr; I to 2 Al", "after": "Al to 4 Al and 1 Zr; I to 2 Al"}, "top_above_the_minimum_before_it_eV": {"our DFT code": 0.153, "VASP": 0.153, "difference": "0.000 eV, 0.0% of their mean size"}, "top_above_the_minimum_after_it_eV": {"our DFT code": 0.142, "VASP": 0.145, "difference": "0.003 eV, 2.1% of their mean size"}, "run_times": ["r²SCAN+rVV10 single point on a slab in our DFT code, with a search for lower electronic states, 3 runs (87 atoms): 101 to 346 s each on 16 vCPUs (AMD EPYC, Intel Xeon)."]}